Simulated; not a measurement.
{"material": "P4₃2₁2 ZnP₂(001) on F-43m BN(100)", "family": "junctions of semiconductors and insulators", "design": {"substrate": "BN F-43m", "film": "ZnP2", "fit": 1}, "method": "One abrupt interface between two stoichiometric slabs in vacuum, at 0 K, with the film strained to the substrate. Indices are on the axes of each space group's standard setting. Each crystal was relaxed beforehand in r²SCAN+rVV10 in VASP. The learned potential PET-MAD ranked its faces and endings, and with D3 chose the arrangement, and but for magnetic metals and some other magnets set the film's thinning and inner displacements and each slab's far face, which DFT holds as they are. r²SCAN+rVV10 in our DFT code (PAW, 480 eV, dipole correction) relaxed up to 6 Å on each side of the interface, and the same atoms of each slab alone, for up to three pairs of endings. The values are those of the pair whose joined cell has the lowest energy in that DFT, once their unlike far faces are allowed for. The joined cells have the same atoms, and what one far face costs more than another is taken from single points of the same method, on slabs as wide as one repeat of the ending, which have those far faces, as the potential relaxed them, under the same top. Band edges are those of the unstrained bulk crystals in HSE06, plus any spin–orbit shift, lined up by the atoms' potentials in each slab's middle, and followed to the interface along any field there. The spin–orbit shifts of ZnP₂ are from r²SCAN in VASP. For ZnP₂, VASP's first run ended with a residual of over 0.02 in its density, so the shifts are a second's, which left the kinetic energy's density unmixed.", "check_against_measurements": {"summary": "The valence offsets were compared with published measurements on 103 pairs, whatever face was measured, and the conduction offsets on 40, many of them derived from measured gaps. They were 0.91 and 0.93 eV off (root mean square). Half of the valence offsets were within 0.38 eV, but 19 missed by over 1 eV, and the worst by 3.9 eV. Sorted afterwards, those with a face that is said to be made neutral by a partly filled plane, or with a warning of a field, did no better than predicting no change, and those with a gap of over 6 eV were about 1.2 eV off. The work and the dipole are unchecked. About a fifth of the library was added after this comparison: most of its magnets, ordered alloys and semimetals, every crystal of over 24 atoms, and those with Pr, Nd or a noble gas.", "properties": {"valence offset": {"bar": "missed, with a mean error in a change of 0.92 eV, against a bar of 0.35 and 1.76 for predicting no change", "least_change_taken_as_resolved": "0.95 eV"}, "conduction offset": {"bar": "missed, with a mean error in a change of 0.70 eV, against a bar of 0.35 and 1.42 for predicting no change", "least_change_taken_as_resolved": "0.95 eV"}}}, "known_limit": "Our DFT code often warns that a k-mesh, which is shifted off Γ, lacks the crystal's symmetry. For 107 bulk crystals with that warning, the HSE06 gaps were within 0.1 eV of VASP's. Its effect on the slabs is untested.", "warnings": ["Nothing tests how far the two crystals would react in time, or whether this interface could be grown. Other faces, endings or oxygen contents can give very different values."], "caution": "Some of these results are doubtful; see the notes after them.", "substrate": {"formula": "BN", "space_group": "F-43m", "lattice_lengths_A": [3.611, 3.611, 3.611], "face": "(100)", "cells_in_the_ending": 2, "outer_planes_before_relaxing": "B, N₂ at 0.9 Å, B₂ at 1.8 Å, N₂ at 2.7 Å", "on_the_relaxed_bare_face": "each element's outermost atom lies at a depth of 0.0 Å for B and 0.4 Å for N", "hse06_gap_eV": 5.79, "r2scan_rvv10_gap_without_spin_orbit_coupling_eV": 4.96, "spin_orbit_coupling_included": false, "bare_ionisation_energy_eV": null, "bare_electron_affinity_eV": null}, "film": {"formula": "ZnP2", "space_group": "P4_32_12", "lattice_lengths_A": [5.037, 5.037, 18.366], "face": "(001)", "cells_in_the_ending": 1, "outer_planes_before_relaxing": "ZnP, P₂ at 1.4 Å, ZnP at 2.7 Å", "on_the_relaxed_bare_face": "each element's outermost atom lies at a depth of 0.0 Å for P and 0.4 Å for Zn", "note": "The lattice lengths are the unstrained crystal's, and the bare levels the strained film's.", "hse06_gap_eV": 2.12, "r2scan_rvv10_gap_without_spin_orbit_coupling_eV": 1.59, "spin_orbit_coupling_included": true, "bare_ionisation_energy_eV": 5.42, "bare_electron_affinity_eV": 3.3}, "fit": "1 cell of ZnP₂(001) on 4 of BN(100), in 26.1 Å² and 88 atoms; the film is strained by +1.4% and +1.4% in the plane and −0.9% along its normal", "values": {"valence_offset_eV": 0.09, "conduction_offset_eV": -3.58, "work_of_separation_J_per_m2": null, "shortest_distance_across_A": 1.99, "interface_dipole_eV": null, "alignment": "between types I and II, as the two valence edges are nearly level"}, "standard_errors": {}, "definitions": {"valence_offset_eV": "The film's valence edge less the substrate's.", "conduction_offset_eV": "The film's conduction edge less the substrate's.", "work_of_separation_J_per_m2": "The energy to part the interface into two relaxed slabs, with the film still strained.", "shortest_distance_across_A": "The shortest distance between an atom of the substrate and one of the film.", "interface_dipole_eV": "How far joining raises the film's levels against the substrate's, from where a common vacuum level puts them."}, "search": ["BN(100) is made neutral by a partly filled outer plane, and ends, before relaxing and in 2 cells of its face, in B, N₂ at 0.9 Å, B₂ at 1.8 Å, N₂ at 2.7 Å", "ZnP₂ ends, before relaxing and in one cell of its face, in ZnP, P₂ at 1.4 Å, ZnP at 2.7 Å", "ZnP₂ is chiral, and the search may have laid it in either hand"], "other_endings": null, "bonding": "shortest distance across 1.99 Å (P–B, the film's atom first); contacts within 1.17 times their covalent radii and 0.7 Å of both atoms' shortest: P–B 3.8 per nm² at 1.99 Å, Zn–N 3.8 per nm² at 2.13 Å, Zn–B 3.8 per nm² at 2.30 Å", "structure": {"cell_A": [[0.0, 5.106, 0.0], [-5.106, 0.0, 0.0], [0.0, 0.0, 44.8]], "symbols": "B N N B B N N B B N N B B N N B B N N B B N N B B N N B B N N B B N N B B N N B B N N B B N N B B N N B B N N B B N N B B N N B Zn P P P P Zn Zn P P P P Zn Zn P P P P Zn Zn P P P P Zn", "substrate_atoms": 64, "positions_from_the_learned_potential_A": [[-0.0, 0.0, 6.63], [-0.0, 3.84, 7.01], [-0.0, 1.27, 7.01], [-1.28, 3.83, 7.91], [-1.28, 1.28, 7.91], [-1.26, 2.55, 8.82], [-3.84, 2.55, 8.82], [-5.11, 0.0, 9.73], [-5.11, 2.55, 9.73], [-5.11, 3.83, 10.62], [-5.11, 1.28, 10.62], [-1.28, 3.83, 11.52], [-1.28, 1.28, 11.52], [-1.28, 2.55, 12.42], [-3.83, 2.55, 12.42], [-5.11, 0.0, 13.33], [-5.11, 2.55, 13.33], [-5.11, 3.83, 14.23], [-5.11, 1.28, 14.23], [-3.83, 1.28, 15.13], [-1.28, 1.28, 15.13], [-1.28, 2.55, 16.03], [-3.83, 2.55, 16.03], [-5.1, 0.0, 16.93], [-5.1, 2.55, 16.93], [-5.1, 3.84, 17.82], [-5.1, 1.26, 17.82], [-3.84, 1.33, 18.76], [-1.26, 1.31, 18.72], [-1.27, 2.54, 19.57], [-3.92, 2.55, 19.64], [-0.08, 2.65, 20.31], [-2.56, 2.55, 6.63], [-2.55, 1.29, 7.01], [-2.55, 3.82, 7.01], [-3.83, 1.28, 7.91], [-3.83, 3.83, 7.91], [-3.82, 5.11, 8.82], [-1.29, 5.11, 8.82], [-2.55, 2.55, 9.73], [-2.55, 0.0, 9.73], [-2.55, 1.28, 10.62], [-2.55, 3.83, 10.62], [-3.83, 1.28, 11.52], [-3.83, 3.83, 11.52], [-3.83, 0.0, 12.42], [-1.28, 0.0, 12.42], [-2.55, 2.55, 13.33], [-2.55, 0.0, 13.33], [-2.55, 1.28, 14.23], [-2.55, 3.83, 14.23], [-1.28, 3.83, 15.13], [-3.83, 3.83, 15.13], [-3.83, 0.0, 16.03], [-1.28, 0.0, 16.03], [-2.56, 2.55, 16.93], [-2.56, 0.0, 16.94], [-2.56, 1.29, 17.83], [-2.56, 3.82, 17.83], [-1.27, 3.8, 18.72], [-3.84, 3.78, 18.77], [-3.76, 0.01, 19.67], [-1.23, 0.0, 19.61], [-2.47, 0.01, 20.05], [-1.06, 2.07, 37.76], [-2.71, 0.47, 38.17], [-4.13, 1.47, 36.85], [-1.75, 4.09, 36.8], [-3.33, 3.16, 35.61], [-5.02, 4.84, 35.48], [-2.39, 2.37, 33.62], [-0.7, 0.66, 33.48], [-1.61, 4.19, 32.3], [-4.16, 1.53, 32.26], [-3.25, 5.05, 31.08], [-4.94, 3.35, 30.93], [-2.49, 0.9, 29.07], [-0.79, 2.59, 28.93], [-4.31, 1.68, 27.75], [-1.65, 4.23, 27.71], [-0.06, 0.02, 26.52], [-3.46, 3.45, 26.41], [-1.01, 0.81, 24.54], [-2.64, 2.55, 24.42], [-1.82, 4.13, 23.15], [-4.31, 1.69, 23.27], [-0.04, 3.3, 22.14], [-3.68, 5.05, 21.91]], "relaxed_positions_A": [[-0.0, 0.0, 6.63], [-0.0, 3.84, 7.01], [-0.0, 1.27, 7.01], [-1.28, 3.83, 7.91], [-1.28, 1.28, 7.91], [-1.26, 2.55, 8.82], [-3.84, 2.55, 8.82], [-5.11, 0.0, 9.73], [-5.11, 2.55, 9.73], [-5.11, 3.83, 10.62], [-5.11, 1.28, 10.62], [-1.28, 3.83, 11.52], [-1.28, 1.28, 11.52], [-1.28, 2.55, 12.42], [-3.83, 2.55, 12.42], [-5.11, 0.0, 13.33], [-5.11, 2.55, 13.33], [-5.11, 3.83, 14.23], [-5.11, 1.28, 14.23], [-3.83, 1.28, 15.13], [-1.28, 1.28, 15.13], [-1.28, 2.55, 16.03], [-3.83, 2.55, 16.03], [-5.1, -0.0, 16.93], [-5.1, 2.55, 16.93], [-5.09, 3.84, 17.83], [-5.09, 1.26, 17.83], [-3.84, 1.34, 18.77], [-1.26, 1.32, 18.72], [-1.29, 2.53, 19.59], [-3.93, 2.56, 19.68], [-0.1, 2.64, 20.29], [-2.56, 2.55, 6.63], [-2.55, 1.29, 7.01], [-2.55, 3.82, 7.01], [-3.83, 1.28, 7.91], [-3.83, 3.83, 7.91], [-3.82, 5.11, 8.82], [-1.29, 5.11, 8.82], [-2.55, 2.55, 9.73], [-2.55, 0.0, 9.73], [-2.55, 1.28, 10.62], [-2.55, 3.83, 10.62], [-3.83, 1.28, 11.52], [-3.83, 3.83, 11.52], [-3.83, 0.0, 12.42], [-1.28, 0.0, 12.42], [-2.55, 2.55, 13.33], [-2.55, 0.0, 13.33], [-2.55, 1.28, 14.23], [-2.55, 3.83, 14.23], [-1.28, 3.83, 15.13], [-3.83, 3.83, 15.13], [-3.83, 0.0, 16.03], [-1.28, 0.0, 16.03], [-2.56, 2.55, 16.94], [-2.56, 0.0, 16.94], [-2.56, 1.29, 17.84], [-2.56, 3.82, 17.85], [-1.27, 3.79, 18.73], [-3.84, 3.78, 18.77], [-3.75, 0.02, 19.73], [-1.2, -0.0, 19.62], [-2.44, 0.01, 20.02], [-1.15, 2.1, 37.81], [-2.8, 0.51, 38.23], [-4.22, 1.5, 36.9], [-1.84, 4.13, 36.85], [-3.42, 3.19, 35.67], [-5.11, 4.87, 35.53], [-2.48, 2.4, 33.68], [-0.79, 0.7, 33.54], [-1.7, 4.22, 32.35], [-4.25, 1.56, 32.32], [-3.34, 5.08, 31.13], [-5.03, 3.38, 30.99], [-2.58, 0.93, 29.13], [-0.88, 2.62, 28.99], [-4.4, 1.71, 27.8], [-1.74, 4.27, 27.77], [-0.16, 0.06, 26.58], [-3.56, 3.49, 26.45], [-1.11, 0.83, 24.57], [-2.75, 2.58, 24.45], [-1.93, 4.16, 23.17], [-4.41, 1.71, 23.29], [-0.16, 3.31, 22.16], [-3.83, 5.07, 21.86]], "largest_force_eV_per_A": 0.018}, "notes_on_the_results": {"warnings": ["BN's bare levels, and so the dipole, are those of its partly filled plane, and may be far from a real surface's. So may the line-up, where the crystals hardly bond.", "The comparison with measurements ranked the pairs of endings by their works of separation less the learned potential's costs of cutting their faces, and wasn't repeated with this ranking."], "why_null": "Values of bare_ionisation_energy_eV, bare_electron_affinity_eV, work_of_separation_J_per_m2, interface_dipole_eV and other_endings that aren't known to be sound are left out."}, "run_times": ["structure search with the learned potential PET-MAD and D3 (88 atoms): 342 s on 16 vCPUs (AMD EPYC).", "r²SCAN+rVV10 potentials and edges of a bulk crystal in our DFT code, 2 runs (2 to 24 atoms): 5 to 7 s each on 16 vCPUs (AMD EPYC).", "HSE06 band edges of a bulk crystal in our DFT code (2 atoms): 6 s on 16 vCPUs (AMD EPYC).", "HSE06 band edges of a bulk crystal in our DFT code (24 atoms): 18 s on 60 vCPUs (AMD EPYC).", "r²SCAN+rVV10 relaxation of a slab in our DFT code, 6 runs (24 to 88 atoms): 32 to 964 s each on 16 vCPUs (AMD EPYC, Intel Xeon).", "r²SCAN+rVV10 single point of a slab in our DFT code, 5 runs (24 to 88 atoms): 12 to 63 s each on 16 vCPUs (Intel Xeon).", "r²SCAN+rVV10 single points of two or three slabs that differ in their far faces, for the ranking, in our DFT code (32 to 36 atoms): 27 s on 16 vCPUs (Intel Xeon).", "HSE06 band edges of BN, at listed points and over the zone, in our DFT code (2 atoms): 7 s on 16 vCPUs (AMD EPYC).", "HSE06 band edges of ZnP₂, at listed points and over the zone, in our DFT code (24 atoms): 26 s on 16 vCPUs (AMD EPYC)."]}